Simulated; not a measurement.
{"material": "P-4m2 HgCdTe₂(001) [zincblende (100)] on Pnnm RuSb₂(101)", "family": "junctions of semiconductors and insulators", "design": {"substrate": "RuSb2", "film": "HgCdTe2", "fit": 1}, "method": "One abrupt interface between two stoichiometric slabs in vacuum, at 0 K, with the film strained to the substrate. Indices are on the axes of each space group's standard setting. Each crystal was relaxed beforehand in r²SCAN+rVV10 in VASP. The learned potential PET-MAD ranked its faces and endings, and with D3 chose the arrangement, and but for magnetic metals and some other magnets set the film's thinning and inner displacements and each slab's far face, which DFT holds as they are. r²SCAN+rVV10 in our DFT code (PAW, 480 eV, dipole correction) relaxed up to 6 Å on each side of the interface, and the same atoms of each slab alone, for up to three pairs of endings. The values are those of the pair with the highest work of separation less the cost of its two cuts, which is the potential's less what the bare slabs gain in DFT. Band edges are those of the unstrained bulk crystals in HSE06, plus any spin–orbit shift from r²SCAN in VASP, lined up by the atoms' potentials in each slab's middle, and followed to the interface along any field there.", "check_against_measurements": {"summary": "The valence offsets were compared with published measurements on 103 pairs, whatever face was measured, and the conduction offsets on 40, many of them derived from measured gaps. They were 0.91 and 0.93 eV off (root mean square). Half of the valence offsets were within 0.38 eV, but 19 missed by over 1 eV, and the worst by 3.9 eV. Sorted afterwards, those with a face that is said to be made neutral by a partly filled plane, or with a warning of a field, did no better than predicting no change, and those with a gap of over 6 eV were about 1.2 eV off. The work and the dipole are unchecked. About a fifth of the library was added after this comparison: most of its magnets, ordered alloys and semimetals, every crystal of over 24 atoms, and those with Pr, Nd or a noble gas.", "properties": {"valence offset": {"bar": "missed, with a mean error in a change of 0.92 eV, against a bar of 0.35 and 1.76 for predicting no change", "least_change_taken_as_resolved": "0.95 eV"}, "conduction offset": {"bar": "missed, with a mean error in a change of 0.70 eV, against a bar of 0.35 and 1.42 for predicting no change", "least_change_taken_as_resolved": "0.95 eV"}}}, "warnings": ["Spin–orbit coupling may close or invert HgCdTe₂'s gap, which these edges don't allow for, so they may be out by a few tenths of an eV.", "Under this face, HgCdTe₂'s ordered cell has planes with unlike shares of Hg and Cd, where a random alloy's are alike. So its bare levels and the values belong to this ordering and ending, and needn't be the alloy's.", "HgCdTe₂ is a small ordered cell, which stands for a crystal whose mixed atoms are usually disordered. Its gap and band edges may differ from a random one's by a few tenths of an eV.", "Nothing tests how far the two crystals would react in time, or whether this interface could be grown. Other faces, endings or oxygen contents can give very different values."], "caution": "Some of these results are doubtful; see the notes after them.", "substrate": {"formula": "RuSb2", "space_group": "Pnnm", "lattice_lengths_A": [5.96, 6.696, 3.201], "face": "(101)", "cells_in_the_ending": 1, "outer_planes_before_relaxing": "Sb₂, Ru₂ at 0.5 Å, Sb₂ at 1.0 Å, Sb₂ at 2.8 Å", "on_the_relaxed_bare_face": "each element's outermost atom lies at a depth of 0.0 Å for Sb and 0.6 Å for Ru", "hse06_gap_eV": 0.52, "r2scan_rvv10_gap_without_spin_orbit_coupling_eV": 0.17, "spin_orbit_coupling_included": true, "bare_ionisation_energy_eV": 4.84, "bare_electron_affinity_eV": 4.32}, "film": {"formula": "HgCdTe2", "space_group": "P-4m2", "lattice_lengths_A": [4.609, 4.609, 6.555], "face": "(001)", "cells_in_the_ending": 2, "outer_planes_before_relaxing": "Hg, Te₂ at 1.6 Å", "on_the_relaxed_bare_face": "each element's outermost atom lies at a depth of 0.0 Å for Hg, 0.1 Å for Te and 1.7 Å for Cd", "note": "The lattice lengths are the unstrained crystal's, and the bare levels the strained film's.", "hse06_gap_eV": 0.43, "r2scan_rvv10_gap_without_spin_orbit_coupling_eV": 0.29, "spin_orbit_coupling_included": true, "bare_ionisation_energy_eV": 5.14, "bare_electron_affinity_eV": 4.71}, "fit": "2 cells of HgCdTe₂(001) on 1 of RuSb₂(101), with [110] along [010], in 45.3 Å² and 80 atoms; the film is strained by +3.8% and +2.7% in the plane and −4.9% along its normal", "values": {"valence_offset_eV": -0.36, "conduction_offset_eV": -0.45, "work_of_separation_J_per_m2": 0.88, "shortest_distance_across_A": 2.75, "interface_dipole_eV": -0.06, "alignment": "staggered (type II), with the lower conduction edge in HgCdTe₂ and the higher valence edge in RuSb₂"}, "standard_errors": {"valence_offset_eV": 0.2, "conduction_offset_eV": 0.2, "interface_dipole_eV": 0.2}, "definitions": {"valence_offset_eV": "The film's valence edge less the substrate's.", "conduction_offset_eV": "The film's conduction edge less the substrate's.", "work_of_separation_J_per_m2": "The energy to part the interface into two relaxed slabs, with the film still strained.", "shortest_distance_across_A": "The shortest distance between an atom of the substrate and one of the film.", "interface_dipole_eV": "How far joining raises the film's levels against the substrate's, from where a common vacuum level puts them.", "standard_errors": "Rough allowances for tied endings, a field in a slab, charge in r²SCAN's bands or a semimetal's gap on the k-mesh. They aren't statistical, and leave out the method's own error."}, "search": ["the learned potential PET-MAD, with D3's dispersion, relaxed 32 placings, and has a work of separation of 0.87 J/m² for this one", "RuSb₂ ends, before relaxing and in one cell of its face, in Sb₂, Ru₂ at 0.5 Å, Sb₂ at 1.0 Å, Sb₂ at 2.8 Å", "HgCdTe₂(001) is made neutral by a partly filled outer plane, and ends, before relaxing and in 2 cells of its face, in Hg, Te₂ at 1.6 Å", "HgCdTe₂'s indices are on its ordered cell's axes, and its (001) is the (100) face of its parent zincblende"], "other_endings": [], "bonding": "shortest distance across 2.75 Å (Te–Ru, the film's atom first); contacts within 1.17 times their covalent radii and 0.7 Å of both atoms' shortest: Te–Ru 4.4 per nm² at 2.75–2.76 Å, Hg–Sb 2.2 per nm² at 2.75 Å", "structure": {"cell_A": [[6.696, 0.0, 0.0], [0.0, 6.765, 0.0], [0.0, 0.0, 60.48]], "symbols": "Sb Sb Ru Ru Sb Sb Sb Sb Ru Ru Sb Sb Sb Sb Ru Ru Sb Sb Sb Sb Ru Ru Sb Sb Sb Sb Ru Ru Sb Sb Sb Sb Ru Ru Sb Sb Sb Sb Ru Ru Sb Sb Sb Sb Ru Ru Sb Sb Hg Te Te Cd Cd Te Te Hg Hg Te Te Cd Cd Te Te Hg Hg Te Te Cd Cd Te Te Hg Hg Te Te Cd Cd Te Te Hg", "substrate_atoms": 48, "positions_from_the_learned_potential_A": [[2.38, 2.92, 7.81], [0.98, 6.3, 7.82], [0.08, 3.94, 8.37], [3.27, 0.56, 8.38], [4.32, 4.94, 8.59], [5.73, 1.55, 8.59], [2.39, 1.38, 10.61], [0.96, 4.75, 10.61], [6.68, 2.31, 11.11], [3.36, 5.7, 11.11], [4.3, 3.31, 11.57], [5.75, 6.68, 11.57], [2.4, 6.62, 13.38], [0.95, 3.24, 13.38], [0.0, 0.81, 13.9], [3.35, 4.19, 13.9], [4.3, 1.76, 14.41], [5.75, 5.15, 14.41], [2.4, 5.1, 16.2], [0.95, 1.72, 16.2], [0.0, 6.06, 16.72], [3.35, 2.68, 16.72], [4.3, 0.25, 17.23], [5.75, 3.63, 17.23], [2.4, 3.59, 19.02], [0.95, 0.21, 19.02], [0.0, 4.54, 19.54], [3.35, 1.16, 19.54], [4.3, 5.5, 20.05], [5.75, 2.12, 20.05], [2.4, 2.07, 21.84], [0.95, 5.46, 21.84], [0.0, 3.03, 22.36], [3.35, 6.41, 22.36], [4.3, 3.99, 22.87], [5.75, 0.6, 22.87], [2.41, 0.56, 24.67], [0.95, 3.93, 24.66], [0.0, 1.52, 25.17], [3.34, 4.91, 25.16], [4.3, 2.49, 25.67], [5.76, 5.84, 25.68], [2.38, 5.81, 27.5], [0.98, 2.46, 27.52], [6.68, 0.07, 27.95], [3.41, 3.44, 27.94], [4.26, 0.97, 28.43], [5.8, 4.4, 28.39], [1.53, 2.03, 52.67], [6.37, 3.9, 52.57], [3.39, 0.15, 52.58], [1.54, 5.41, 50.95], [4.88, 2.02, 50.94], [3.2, 3.71, 49.39], [6.56, 0.34, 49.39], [1.53, 2.03, 47.81], [4.88, 5.41, 47.81], [6.56, 3.72, 46.25], [3.21, 0.34, 46.25], [1.53, 5.41, 44.69], [4.88, 2.03, 44.69], [3.21, 3.72, 43.14], [6.56, 0.34, 43.14], [1.53, 2.03, 41.58], [4.88, 5.41, 41.58], [6.56, 3.72, 40.01], [3.21, 0.34, 40.01], [1.53, 5.41, 38.46], [4.88, 2.03, 38.46], [3.21, 3.72, 36.91], [6.56, 0.34, 36.91], [1.53, 2.03, 35.34], [4.88, 5.41, 35.34], [6.49, 3.67, 33.77], [3.23, 0.33, 33.71], [1.2, 5.46, 32.2], [4.98, 2.13, 31.95], [3.01, 3.7, 30.6], [0.48, 0.8, 30.52], [3.9, 6.39, 30.83]], "relaxed_positions_A": [[2.38, 2.92, 7.81], [0.98, 6.3, 7.82], [0.08, 3.94, 8.37], [3.27, 0.56, 8.38], [4.32, 4.94, 8.59], [5.73, 1.55, 8.59], [2.39, 1.38, 10.61], [0.96, 4.75, 10.61], [6.68, 2.31, 11.11], [3.36, 5.7, 11.11], [4.3, 3.31, 11.57], [5.75, 6.68, 11.57], [2.4, 6.62, 13.38], [0.95, 3.24, 13.38], [0.0, 0.81, 13.9], [3.35, 4.19, 13.9], [4.3, 1.76, 14.41], [5.75, 5.15, 14.41], [2.4, 5.1, 16.2], [0.95, 1.72, 16.2], [0.0, 6.06, 16.72], [3.35, 2.68, 16.72], [4.3, 0.25, 17.23], [5.75, 3.63, 17.23], [2.4, 3.59, 19.02], [0.95, 0.21, 19.02], [0.0, 4.54, 19.54], [3.35, 1.16, 19.54], [4.3, 5.5, 20.05], [5.75, 2.12, 20.05], [2.4, 2.07, 21.84], [0.95, 5.46, 21.84], [0.0, 3.03, 22.36], [3.35, 6.41, 22.36], [4.3, 3.99, 22.87], [5.75, 0.6, 22.87], [2.39, 0.54, 24.67], [0.95, 3.92, 24.67], [0.0, 1.51, 25.19], [3.33, 4.89, 25.17], [4.29, 2.47, 25.66], [5.74, 5.85, 25.66], [2.38, 5.77, 27.52], [1.02, 2.37, 27.54], [6.68, 0.03, 27.97], [3.41, 3.41, 27.93], [4.28, 0.95, 28.43], [5.77, 4.38, 28.35], [1.49, 2.03, 52.67], [6.33, 3.9, 52.58], [3.35, 0.16, 52.59], [1.49, 5.41, 50.96], [4.84, 2.02, 50.95], [3.16, 3.71, 49.39], [6.52, 0.34, 49.4], [1.49, 2.03, 47.82], [4.84, 5.41, 47.82], [6.51, 3.72, 46.25], [3.17, 0.34, 46.25], [1.49, 5.41, 44.7], [4.84, 2.03, 44.7], [3.17, 3.72, 43.15], [6.51, 0.34, 43.15], [1.49, 2.03, 41.59], [4.84, 5.41, 41.59], [6.51, 3.72, 40.02], [3.17, 0.34, 40.02], [1.49, 5.41, 38.47], [4.84, 2.03, 38.47], [3.17, 3.72, 36.92], [6.51, 0.34, 36.92], [1.49, 2.03, 35.35], [4.84, 5.41, 35.35], [6.45, 3.67, 33.79], [3.19, 0.33, 33.78], [1.21, 5.44, 32.23], [4.98, 2.06, 31.96], [3.05, 3.73, 30.64], [0.54, 0.81, 30.55], [3.87, 6.42, 30.82]], "largest_force_eV_per_A": 0.037}, "notes_on_the_results": {"warnings": ["The slab of RuSb₂ carries a field, by which its levels are put 0.13 eV lower at the interface than in its middle. The values are less sure for that.", "HgCdTe₂'s bare levels, and so the dipole, are those of its partly filled plane, and may be far from a real surface's. So may the line-up, where the crystals hardly bond.", "In r²SCAN's narrower gaps the two crystals' bands overlap, so charge that passes between them may make the offsets too small.", "The joined cell has rearranged, moving an atom of Hg in HgCdTe₂ by 2.2 Å, and another search could end elsewhere.", "Alone, the slab of HgCdTe₂ has rearranged, moving an atom of Hg by 1.4 Å. Its bare levels are that slab's, and the work is measured against it."]}, "run_times": ["structure search with the learned potential PET-MAD and D3 (80 atoms): 124 s on 16 vCPUs (AMD EPYC).", "r²SCAN+rVV10 potentials and edges of a bulk crystal in our DFT code, 2 runs (4 to 6 atoms): 4 to 5 s each on 16 vCPUs (AMD EPYC).", "HSE06 band edges of a bulk crystal in our DFT code, 2 runs (4 to 6 atoms): 8 to 38 s each on 16 vCPUs (AMD EPYC, Intel Xeon).", "r²SCAN+rVV10 relaxation of a slab in our DFT code, 3 runs (32 to 80 atoms): 55 to 686 s each on 16 vCPUs (Intel Xeon).", "r²SCAN+rVV10 single point of a slab in our DFT code, 3 runs (32 to 80 atoms): 51 to 322 s each on 16 vCPUs (Intel Xeon)."]}